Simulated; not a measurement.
{"property": "segregation of a dopant, solute or vacancy to a planar fault", "host": "Pt", "host_structure": "fcc", "fault": "top of the slip by 1/6[1 1 -2] on (1 1 1)", "guest": "Li on a site of Pt", "series": ["Guests on sites of Pt at the top of the slip by 1/6[1 1 -2] on (1 1 1) in fcc Pt"], "definition": "A segregation energy is that of the cell with the guest at a site, less that with it at the reference, 10.3 Å from the fault's middle. A negative one means that the fault binds the guest. The crystal has slipped by 0.88 of the vector, where its energy is highest, so a negative one lowers the barrier to slip.", "method": "r²SCAN, with plane waves and PAW, in a fixed periodic cell of 120 sites, in which the faults lie 23 Å apart and the guest 9.7 Å from its images. The learned potential PET-MAD, which knows no charge, relaxed 15 starts, with the guest or its neighbours pushed off each site. r²SCAN relaxed every atom, from each ideal site, keeping each start's symmetry, with each atomic plane's centre held sideways. The plane waves faded out smoothly about a cutoff of 570 eV, with Gaussian smearing of 0.2 eV, and energies are taken to zero width. It was relaxed on 4×4×1 k-points, and its energy is on 7×7×2. The DFT code's search for lower electronic states ran on each final structure, on the coarser mesh, and included magnetic ones. PBEsol and RPBE repeated the main sites as single points on r²SCAN's structures, at 330 and 330 eV. The structures were scaled by 0.994 for PBEsol and 1.013 for RPBE, which brings the pure host to that functional's own volume. There is no spin–orbit coupling, and no vibration or temperature. Neighbours are listed out to 3.40 Å, or to 1.22 times the nearest one's distance if that is more.", "known_errors": "These segregation energies haven't been checked against measurements. Wider or longer cells, or denser k-meshes, moved the energies of ten substitutional solutes in nonmagnetic elemental metals by 0.005 eV (5%) on average, and at most by 0.02. Larger cells weren't tried in compounds. A search with three times the starts and no symmetry changed one of 13 cases drawn at random, none of them an interstitial, by over 0.01 eV. That was Ni in TiN, by 0.06, which can leave its site in several directions. A metal's expansion is an estimate, corrected by the finer mesh's stress and a guessed stiffness, and can differ by 0.05 Å from its relaxed structure's.", "segregation_energy_on_the_site_nearest_the_fault's_middle_eV": {"r2SCAN": 0.073, "PBEsol": 0.046, "RPBE": 0.042}, "agreement": "The methods agree on the sign. They span 0.031, or 58% of their mean size.", "lowest_site_near_the_fault": {"height_ang": -3.47, "segregation_energy_eV": {"r2SCAN": -0.044, "PBEsol": -0.046, "RPBE": -0.042}}, "sites": [{"height_ang": -1.17, "segregation_energy_eV": {"r2SCAN": 0.073, "PBEsol": 0.046, "RPBE": 0.042}, "r2SCAN": {"without_the_guest": {"neighbours_ang": "8 Pt at 2.787, 3 Pt at 2.806, 1 Pt at 2.950", "bader_charge_e": -0.01}, "neighbours_ang": "2 Pt at 2.722, 1 Pt at 2.733, 3 Pt at 2.740, 3 Pt at 2.761, 2 Pt at 2.767, 1 Pt at 2.864", "move_off_the_site_ang": 0.04, "bader_charge_e": 0.87, "segregation_on_the_coarser_mesh_eV": 0.07}}, {"height_ang": -3.47, "segregation_energy_eV": {"r2SCAN": -0.044, "PBEsol": -0.046, "RPBE": -0.042}, "r2SCAN": {"without_the_guest": {"neighbours_ang": "3 Pt at 2.782, 6 Pt at 2.787, 3 Pt at 2.806", "bader_charge_e": 0.01}, "neighbours_ang": "3 Pt at 2.731, 2 Pt at 2.737, 4 Pt at 2.746, 3 Pt at 2.752", "move_off_the_site_ang": 0.04, "bader_charge_e": 0.87, "segregation_on_the_coarser_mesh_eV": -0.051}}, {"height_ang": -5.74, "segregation_energy_eV": {"r2SCAN": -0.04}, "r2SCAN": {"without_the_guest": {"neighbours_ang": "6 Pt at 2.784, 6 Pt at 2.787", "bader_charge_e": 0.0}, "neighbours_ang": "3 Pt at 2.721, 3 Pt at 2.728, 6 Pt at 2.741", "move_off_the_site_ang": 0.0, "bader_charge_e": 0.87, "segregation_on_the_coarser_mesh_eV": -0.051}}, {"height_ang": -8.01, "segregation_energy_eV": {"r2SCAN": -0.013}, "r2SCAN": {"without_the_guest": {"neighbours_ang": "12 Pt at 2.786", "bader_charge_e": 0.0}, "neighbours_ang": "6 Pt at 2.728, 4 Pt at 2.740, 2 Pt at 2.745", "move_off_the_site_ang": 0.01, "bader_charge_e": 0.87, "segregation_on_the_coarser_mesh_eV": -0.023}}, {"height_ang": -10.29, "role": "the reference", "stands_at_eV": 0.0, "r2SCAN": {"without_the_guest": {"neighbours_ang": "12 Pt at 2.787", "bader_charge_e": 0.0}, "neighbours_ang": "6 Pt at 2.730, 5 Pt at 2.741, 1 Pt at 2.745", "move_off_the_site_ang": 0.0, "bader_charge_e": 0.87}}], "change_in_the_fault's_energy_for_each_percent_of_those_sites_mJ_per_m2": {"about": "It's an estimate for dilute guests spread at random, with no segregation. One part sums the energies on the 6 atomic planes of Pt nearest the fault, and is uncertain by about 1.9, from the reference alone. The other is from the fault's own stress, as each per cent changes the lattice by −0.083%, taken as alike along all axes.", "r2SCAN": -4.1, "its_parts": {"from_the_sites": -0.5, "from_the_lattice": -3.6}}, "relaxation_volume_at_the_reference_from_the_cell's_pressure_r2SCAN_ang3": -3.8, "clean_fault_r2SCAN": {"energy_mJ_per_m2": 338, "expansion_along_the_normal_ang": 0.09, "volume_for_each_site_ang3": 15.37}, "perfect_crystal_r2SCAN": {"space_group": "Fm-3m (225)", "unstrained_cell_to_which_the_indices_refer": {"a_ang": 3.942, "b_ang": 3.942, "c_ang": 3.942, "alpha": 90.0, "beta": 90.0, "gamma": 90.0}, "bulk_modulus_at_fixed_shape_and_sites_GPa": 271}, "structures_r2SCAN": {"about": "The atoms are those nearest the guest, in Å from it, with z along the fault's normal.", "cell_ang": [[8.361, -4.827, 0.0], [0.0, 9.655, 0.0], [-0.167, 1.513, 22.847]], "at_a_height_of_-1.17_ang": ["Li 0.000 0.000 0.000", "Pt -0.140 1.522 2.252", "Pt 1.251 -0.888 2.249", "Pt -1.361 2.370 -0.030", "Pt 1.376 -2.369 -0.035", "Pt -2.740 0.010 -0.041", "Pt -1.356 -2.383 -0.043", "Pt 1.394 2.382 -0.025", "Pt -1.355 -0.788 -2.273", "Pt 0.015 1.584 -2.264", "Pt 2.766 0.010 -0.028", "Pt 1.383 -0.786 -2.266", "Pt -1.531 -0.889 2.252", "Pt 2.641 1.521 2.292", "Pt -2.786 1.621 -2.322", "Pt 0.014 -3.231 -2.323", "Pt 2.813 1.621 -2.317", "Pt -2.945 1.508 2.285", "Pt -0.162 -3.311 2.283", "Pt -0.150 -0.092 4.555", "Pt 1.234 3.925 2.294", "Pt 4.019 -0.899 2.292", "Pt -1.561 3.913 2.288", "Pt 2.612 -3.314 2.285", "Pt -4.158 -2.405 -0.046", "Pt -4.171 2.424 -0.044", "Pt -4.149 -0.787 -2.334", "Pt -2.753 -3.205 -2.334", "Pt -1.378 0.808 -4.559", "Pt -1.382 4.002 -2.330"], "at_the_reference": ["Li 0.000 0.000 0.000", "Pt -0.001 1.578 -2.225", "Pt 1.368 0.787 2.227", "Pt 1.368 -0.793 -2.225", "Pt -1.369 0.787 2.227", "Pt -1.370 -0.793 -2.225", "Pt -0.001 -1.583 2.227", "Pt 1.370 2.373 0.002", "Pt -1.371 2.372 0.003", "Pt 2.741 -0.003 0.001", "Pt -2.742 -0.003 0.002", "Pt 1.370 -2.377 0.001", "Pt -1.372 -2.378 0.001", "Pt 2.796 1.614 -2.261", "Pt -2.798 1.614 -2.260", "Pt -0.001 3.229 2.264", "Pt -0.001 -3.234 -2.261", "Pt 2.798 -1.618 2.263", "Pt -2.799 -1.619 2.263", "Pt -0.001 1.605 4.514", "Pt 1.391 0.801 -4.514", "Pt -1.392 -0.806 4.513", "Pt 1.390 -0.806 4.513", "Pt -1.392 0.801 -4.514", "Pt -0.001 -1.610 -4.514", "Pt -1.397 3.997 -2.261", "Pt 2.764 3.207 2.264", "Pt 4.159 0.788 2.264", "Pt 4.160 -0.793 -2.263", "Pt -4.161 0.789 2.264"]}, "run_times": ["r²SCAN relaxation of the perfect crystal, in the DFT code (1 atoms): 16 s on 8 vCPUs (AMD EPYC).", "r²SCAN single points of the perfect crystal, in the DFT code (10 atoms): 279 s on 8 vCPUs (AMD EPYC).", "r²SCAN relaxations and single points along a slip, in the DFT code, 2 runs (10 atoms): 552 to 7,448 s each on 16 vCPUs (Intel Xeon, Intel Xeon 6975P-C).", "a search of a guest's sites and forms on the learned potential PET-MAD (120 atoms): 59 s on 16 vCPUs (AMD EPYC).", "r²SCAN runs of the wide cell without a guest, in the DFT code, 2 runs (120 atoms): 275 to 2,115 s each on 16 vCPUs (AMD EPYC, Intel Xeon 6975P-C).", "r²SCAN relaxation and single point of a guest at one site, in the DFT code, 5 runs (120 atoms): 87 to 92 s each on one H100.", "PBEsol search for the perfect crystal's volume, in the DFT code (1 atoms): 5 s on 8 vCPUs (AMD EPYC).", "PBEsol single points on r²SCAN's structures, in the DFT code, 3 runs (120 atoms): 887 to 1,009 s each on 16 vCPUs (AMD EPYC 9755).", "RPBE search for the perfect crystal's volume, in the DFT code (1 atoms): 5 s on 8 vCPUs (AMD EPYC).", "RPBE single points on r²SCAN's structures, in the DFT code, 3 runs (120 atoms): 859 to 1,101 s each on 16 vCPUs (AMD EPYC 9755, Intel Xeon 6975P-C)."]}